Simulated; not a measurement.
{"formula": "Ta7Nb2", "space_group": "P-3m1", "property": "plasma frequency and Fermi velocity", "method": {"name": "r²SCAN", "program": "The DFT code and BoltzTraP2 26.3.1", "known_error": "In our tests on 28 metals, its plasma frequencies missed the measured ones by 13% in the median and were mostly too high, most of all in the magnets Fe and FeSn, at 1.7 and 2.6 times the measured."}, "caution": "Some of these results are doubtful; see the notes after them.", "values": {"plasma_frequency_eV": null, "rms_fermi_velocity_1e5_m_per_s": null, "resistivity_times_mean_free_path_1e-16_ohm_m2": null}, "structure": {"cell": {"a": 4.681, "c": 8.559}, "sites": [["Ta", "1a", 0, 0, 0], ["Ta", "2c", 0, 0, 0.3338], ["Ta", "2d", "1/3", "2/3", 0.1137], ["Ta", "2d", "1/3", "2/3", 0.4494], ["Nb", "2d", "1/3", "2/3", 0.781]], "relaxed_in": "r²SCAN", "starting_structure": "a guess, made by putting other elements into another crystal's structure, and relaxing or resizing it with learned potentials"}, "ground_state": {"method": "r²SCAN", "program": "dft", "energy_above_hull_meV_per_atom": 9, "magnetic_order": "none"}, "notes_on_the_results": {"notes": ["The sums over the Fermi surface are at 300 K, without spin–orbit coupling. The plasma frequency is Drude's, unscreened. All electrons are taken to have one mean free path λ, which isn't calculated. Correlations that make electrons heavier are left out. The figures below failed a check, so they are only a guide, and aren't given as values.", "The plasma frequency is 6.93 eV in the ab plane and 7.00 along c, with a root mean square of 6.96. The root-mean-square velocity is 5.24 × 10⁵ m/s. On their own k-mesh, these sums have 1.22 states per eV and atom at the Fermi level.", "The resistivity times λ is 5.71 × 10⁻¹⁶ Ω m² in the ab plane and 5.78 along c, with a harmonic mean of 5.73.", "These figures aren't quite converged: between the two densest k-meshes that were used, the lowest, the middle and the highest plasma frequency differ by 0.27, 0.27 and 0.25 eV, and their root mean square by 4%.", "These figures fail our check of the slopes at some points, where the interpolated ones are about 7% too shallow."]}, "run_times": {"this_property": ["r²SCAN single point with band energies (9 atoms, 375 k-points, bands at 69 k-points): 18 s on 4 vCPUs (AMD EPYC).", "r²SCAN single point with band energies, 17 runs (9 atoms, 375 k-points): from 10 s (bands at 161 k-points) to 26 s (bands at 1,370 k-points) on 16 vCPUs (AMD EPYC), summing to 5.2 min.", "BoltzTraP2, band interpolation and Boltzmann transport, 5 runs (9 atoms): from 9 s (10 bands, 69 irreducible k-points) to 1.7 min (11 bands, 3,034 irreducible k-points) on 4 vCPUs (AMD EPYC), summing to 2.6 min.", "BoltzTraP2, band interpolation and Boltzmann transport (9 atoms, 11 bands, 8,224 irreducible k-points): 4.8 min on 32 vCPUs (AMD EPYC).", "Together these used 4.2 vCPU-hours."]}}